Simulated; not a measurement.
{"subject": "a clean grain boundary", "material": "TiN (rock salt)", "boundary": "Σ59 (553)[1-10] symmetric tilt boundary", "method": "Plane-wave PAW DFT in our DFT code, at 0 K, without vibrations or spin–orbit coupling. The cell is a periodic bicrystal of 176 atoms, with two equivalent boundaries about 13 Å apart. r²SCAN relaxed its atoms (to 0.01 eV/Å, from a shaken start in place of the program's test for saddles) and its third vector, with the other two held at r²SCAN's bulk lattice. The boundary's energy is the bicrystal's excess over the perfect crystal, on the same k-points in the plane. The work of separation is the energy to part one boundary into two faces in the same repeat, so it has no plastic work and no larger reconstruction. The faces are as the cut leaves them, and may keep part of the boundary. They may also be rough, or rebuild within that repeat as they relax. r²SCAN relaxed the faces on a coarser mesh, and their energy is on the bicrystal's. The values in PBEsol and RPBE are single points on r²SCAN's structures, scaled evenly to each method's own bulk volume. The bicrystal's mesh has 50 k-points, a Gaussian smearing of 0.15 eV is extrapolated to none, and the smooth cutoff's middle is 510 eV in r²SCAN, 480 eV in PBEsol and 480 eV in RPBE. The search for lower electronic states was on for these energies.", "search": "Potentials only proposed the structures. 2,275 trials, many with annealing, varied the grains' slide and the boundary's number of atoms, in repeats of up to 2 coincidence cells, at the crystal's own composition. Most ran on the learned potential NEP89, and the learned potential PET-MAD ranked the best. The first two searches, which were independent, did not end on the same energy. r²SCAN relaxed 5 candidates, and this is the lowest that ended soundly, or the simplest within 0.003 J/m² plus 0.7% of it. The cut is the weaker in r²SCAN of the two weakest that the potential found in 834 trials, in the boundary's own repeat and a larger one. It tried flat and wavy cuts, and others from annealing which side each atom goes to, on a fitted count of broken bonds.", "lab_check": "Our energies of conducting compounds' boundaries have no lab check, as we found no usable measurement.", "our_tests": "These are of samples from all our crystals. Of 62 boundaries searched again, about three times as long and from other seeds, 4 fell by 3 to 5% in energy and no other by over 1%. In 30, grains 1.7 times as thick changed the energy by 1.3% on average (at most 6.5%), and the excess volume by 0.03 Å (10% of its mean). Relaxing 13 again, with no symmetry and the program's own tolerances and test for saddles, left 12 within 0.5%, while one grain of the other transformed. On six, VASP's r²SCAN was within 3% of our DFT code's in the work of separation, and in the energy within 4%, or 0.003 J/m² for a twin of 0.02.", "doubts": ["Its work of separation is an upper bound, as a larger repeat or a further search may find a weaker cut."], "geometry": {"relation": "The upper grain is the lower one turned by 180° about the boundary's normal.", "disorientation_deg": 46.0, "lower_grain's_directions": {"x": "[1-10]", "y": "[3 3 -10]"}, "r²SCAN_lattice_constants_A": [4.232, 4.232, 4.232], "in_series": ["symmetric tilt about [1-10], at 134.0° (the tilt angle, which is 0° on (001))"]}, "boundary_energy_J_m2": {"r²SCAN": 2.478, "PBEsol": 2.539, "RPBE": 2.094}, "work_of_separation_J_m2": {"r²SCAN": 3.08, "PBEsol": 3.22, "RPBE": 2.19}, "agreement": "The methods agree on the sign of the boundary's energy, and span 18% of r²SCAN's value. The methods agree on the sign of the work of separation, and span 33% of r²SCAN's value.", "r²SCAN_plain_faces": {"about": "r²SCAN relaxed the perfect crystal's slab, 14 Å thick or more and in its smallest repeat, at the flat cut on this plane that the potential found weakest. Where the grains' planes differ, it's the mean of their two slabs. They weren't rebuilt, and here lie well above the faces that the boundary's own cut leaves. The work to those faces is the work of that cleaving less the boundary's energy.", "work_of_cleaving_the_perfect_crystal_J_m2": 6.42, "work_of_separation_to_those_faces_J_m2": 3.94}, "r²SCAN_form": {"about": "A bond joins unlike atoms within 2.64 Å, so any between like atoms go uncounted. An atom is disturbed if its nearest shells, of twelve or more atoms, lie, as a root mean square, over a tenth of the shortest bond from their places in either grain. A hole's radius is the distance from its middle to the nearest nucleus. Counts are for one boundary.", "excess_volume_A3_per_A2": 0.52, "repeat_in_coincidence_cells": 2, "repeat's_area_A2": 68.8, "the_boundary's_plane_is": "no mirror or glide plane", "disturbed_atoms_per_nm2": 61.1, "net_bonds_missing_per_nm2": 17.4, "bonds_cut_in_separation_per_nm2": 26.2, "shortest_distances_A": {"bicrystal": {"N–N": 2.49, "N–Ti": 1.94, "Ti–Ti": 2.71}, "bulk": {"N–N": 2.99, "N–Ti": 2.12, "Ti–Ti": 2.99}}, "roomiest_hole's_radius_A": {"bicrystal": 2.06, "bulk": 1.83}}, "r²SCAN_sites": {"about": "The 12 most disturbed of the boundary's unlike sites, and then the bulk's.", "columns": ["element", "height_over_the_boundary_A", "in_each_repeat", "bonds", "shortest_bond_A", "mean_bond_A", "voronoi_volume_A3", "bader_charge_e"], "rows": [["N", 0.22, 1, 5, 2.01, 2.08, 10.8, -1.69], ["Ti", 0.21, 1, 5, 1.98, 2.06, 10.2, 1.58], ["Ti", 0.22, 1, 5, 1.98, 2.05, 10.2, 1.58], ["N", 0.26, 1, 5, 2.06, 2.1, 10.9, -1.69], ["Ti", 0.23, 1, 6, 2.18, 2.22, 11.3, 1.68], ["Ti", 0.22, 1, 6, 2.18, 2.22, 11.3, 1.69], ["Ti", 1.15, 1, 4, 1.94, 2.02, 13.0, 1.74], ["Ti", -0.69, 1, 4, 1.96, 2.01, 13.1, 1.73], ["N", 0.88, 1, 4, 1.98, 2.04, 11.7, -1.65], ["N", 0.89, 1, 4, 1.98, 2.04, 11.7, -1.65], ["Ti", -1.07, 1, 5, 2.06, 2.11, 10.6, 1.79], ["Ti", -1.07, 1, 5, 2.07, 2.11, 10.6, 1.79], ["Ti", "bulk", null, 6, 2.12, 2.12, 9.5, 1.83], ["N", "bulk", null, 6, 2.12, 2.12, 9.5, -1.83]]}, "r²SCAN_other_forms": [{"repeat_in_coincidence_cells": 1, "boundary_energy_J_m2": 2.51, "excess_volume_A3_per_A2": 0.41}, {"repeat_in_coincidence_cells": 2, "boundary_energy_J_m2": 2.51, "excess_volume_A3_per_A2": 0.41}], "r²SCAN_structure": {"about": "The relaxed bicrystal, in Cartesian Å. One boundary lies at z = 12.64, and the other at about 0.", "cell": [[5.985, 0.0, 0.0], [1.496, 11.493, 0.0], [0.0, 0.0, 25.282]], "atoms": ["Ti 5.98 3.90 0.21", "Ti 3.00 3.90 0.22", "N 5.98 11.13 0.22", "Ti 4.50 6.45 0.22", "Ti 1.49 6.44 0.23", "N 2.99 11.08 0.26", "N 2.99 2.03 0.88", "N 5.99 2.03 0.89", "Ti 3.00 9.23 1.15", "N 1.50 4.56 1.46", "N 4.48 4.56 1.46", "Ti 3.01 0.17 1.63", "Ti 5.97 0.16 1.63", "N 2.99 7.16 1.65", "N 5.99 7.04 1.75", "Ti 4.49 2.58 2.21", "Ti 1.50 2.59 2.22", "N 1.56 9.67 2.39", "N 4.43 9.67 2.39", "Ti 2.99 5.25 2.67", "Ti 5.99 5.14 2.71", "N 4.49 0.68 3.03", "N 1.50 0.68 3.03", "Ti 4.53 7.72 3.06", "Ti 1.46 7.73 3.07", "N 2.99 3.23 3.60", "N 5.98 3.22 3.60", "Ti 5.99 10.18 3.71", "Ti 2.99 10.26 3.85", "N 1.50 5.77 4.05", "N 4.49 5.77 4.05", "Ti 5.98 1.29 4.39", "Ti 2.99 1.26 4.40", "N 2.99 8.27 4.53", "N 5.99 8.27 4.54", "Ti 4.48 3.80 4.96", "Ti 1.50 3.80 4.97", "N 4.51 10.82 5.17", "N 1.48 10.82 5.17", "Ti 5.99 6.35 5.40", "Ti 2.99 6.34 5.42", "N 4.49 1.87 5.78", "N 1.50 1.86 5.78", "Ti 4.48 8.88 5.92", "Ti 1.50 8.86 5.93", "N 5.98 4.40 6.30", "N 3.00 4.40 6.31", "Ti 5.98 11.40 6.56", "Ti 2.99 11.41 6.56", "N 4.49 6.91 6.77", "N 1.49 6.91 6.77", "Ti 2.99 2.47 7.16", "Ti 5.99 2.45 7.17", "N 2.99 9.46 7.31", "N 5.99 9.46 7.32", "Ti 1.50 4.96 7.65", "Ti 4.49 4.94 7.67", "N 3.01 0.52 7.94", "N 5.96 0.52 7.95", "Ti 5.99 7.52 8.11", "Ti 2.99 7.51 8.11", "N 1.50 3.04 8.57", "N 4.49 3.04 8.58", "Ti 1.50 10.08 8.71", "Ti 4.49 10.06 8.72", "N 5.99 5.53 9.03", "N 2.99 5.53 9.03", "Ti 1.50 1.02 9.30", "Ti 4.49 1.10 9.42", "N 4.49 8.08 9.44", "N 1.49 8.07 9.44", "Ti 3.03 3.61 10.04", "Ti 5.94 3.61 10.05", "N 5.99 10.62 10.15", "N 2.99 10.62 10.15", "Ti 4.49 6.18 10.38", "Ti 1.50 6.09 10.40", "Ti 2.99 8.67 10.65", "Ti 5.99 8.67 10.65", "N 6.04 1.64 10.73", "N 2.94 1.64 10.72", "N 4.49 4.32 11.36", "N 1.50 4.22 11.46", "Ti 4.51 11.25 11.57", "Ti 1.47 11.25 11.57", "N 2.99 6.83 11.61", "N 5.99 6.83 11.61", "Ti 1.50 2.16 11.95", "Ti 1.50 7.60 12.86", "Ti 4.49 7.60 12.86", "N 1.50 0.36 12.86", "Ti 2.98 5.05 12.87", "Ti 5.99 5.05 12.87", "N 4.49 0.41 12.91", "N 4.49 9.46 13.52", "N 1.49 9.46 13.53", "Ti 4.49 2.26 13.80", "N 5.98 6.94 14.10", "N 3.00 6.94 14.11", "Ti 4.47 11.32 14.27", "Ti 1.52 11.33 14.28", "N 4.49 4.33 14.29", "N 1.50 4.46 14.39", "Ti 3.00 8.92 14.85", "Ti 5.98 8.91 14.86", "N 5.93 1.82 15.03", "N 3.05 1.82 15.03", "Ti 4.49 6.25 15.31", "Ti 1.49 6.35 15.35", "N 2.99 10.81 15.68", "N 5.99 10.81 15.68", "Ti 2.95 3.77 15.70", "Ti 6.02 3.77 15.71", "N 4.49 8.26 16.24", "N 1.50 8.27 16.24", "Ti 1.50 1.31 16.35", "Ti 4.49 1.23 16.50", "N 5.98 5.72 16.69", "N 2.99 5.72 16.69", "Ti 1.50 10.20 17.03", "Ti 4.49 10.23 17.04", "N 4.49 3.22 17.17", "N 1.50 3.22 17.18", "Ti 3.00 7.69 17.60", "Ti 5.98 7.70 17.61", "N 2.97 0.68 17.81", "N 6.00 0.68 17.81", "Ti 1.50 5.15 18.04", "Ti 4.49 5.16 18.06", "N 2.99 9.63 18.42", "N 5.98 9.63 18.42", "Ti 3.00 2.61 18.56", "Ti 5.98 2.64 18.57", "N 1.50 7.10 18.94", "N 4.49 7.09 18.95", "Ti 1.50 0.09 19.20", "Ti 4.49 0.08 19.20", "N 2.99 4.58 19.41", "N 5.99 4.58 19.41", "Ti 4.49 9.02 19.80", "Ti 1.49 9.04 19.81", "N 4.49 2.03 19.95", "N 1.49 2.04 19.96", "Ti 5.98 6.54 20.29", "Ti 2.99 6.55 20.31", "N 4.47 10.97 20.59", "N 1.52 10.97 20.59", "Ti 1.50 3.98 20.75", "Ti 4.49 3.98 20.75", "N 5.99 8.45 21.21", "N 2.99 8.45 21.22", "Ti 5.98 1.41 21.35", "Ti 3.00 1.43 21.36", "N 1.50 5.96 21.67", "N 4.49 5.96 21.67", "Ti 5.98 10.48 21.94", "Ti 2.99 10.39 22.06", "N 2.99 3.42 22.08", "N 5.99 3.43 22.08", "Ti 4.45 7.89 22.68", "Ti 1.54 7.89 22.69", "N 1.49 0.87 22.79", "N 4.49 0.87 22.79", "Ti 2.99 5.32 23.02", "Ti 5.99 5.41 23.04", "Ti 4.49 2.82 23.29", "Ti 1.49 2.82 23.30", "N 4.55 9.85 23.37", "N 1.44 9.85 23.37", "N 2.99 7.17 24.00", "N 5.99 7.27 24.10", "Ti 2.97 0.24 24.21", "Ti 6.01 0.24 24.21", "N 4.50 4.66 24.25", "N 1.49 4.66 24.26", "Ti 5.98 9.33 24.59"]}, "notes_on_the_results": {"doubts": ["In r²SCAN the cleaved cell is spin-polarised."]}, "run_times": ["search for the boundary's low forms, on the learned potential NEP89 (in LAMMPS) and the learned potential PET-MAD, 4 runs: 359 to 1,299 s each on 16 vCPUs (AMD EPYC).", "r²SCAN relaxation of the bulk, in our DFT code (2 atoms): 16 s on 16 vCPUs (AMD EPYC).", "r²SCAN relaxation of one form of the boundary, with single points of it and of the perfect crystal, in our DFT code, 2 runs (176 atoms): 796 to 1,062 s each on 32 vCPUs (AMD EPYC 9755).", "r²SCAN relaxation of one form of the boundary, with single points of it and of the perfect crystal, in our DFT code, 3 runs (88 to 92 atoms): 321 to 669 s each on 16 vCPUs (AMD EPYC, Intel Xeon).", "r²SCAN single points of the bicrystal and the perfect crystal, in our DFT code (176 atoms): 3,030 s on 32 vCPUs (AMD EPYC 9755).", "search for the weakest cut, on the learned potential PET-MAD, 2 runs (176 to 352 atoms): 235 to 297 s each on 16 vCPUs (AMD EPYC).", "r²SCAN relaxation and single point of the cleaved cell, in our DFT code, 2 runs (176 atoms): 12,806 to 28,771 s each on 32 vCPUs (Intel Xeon).", "search for the weakest cut, by annealing on broken bonds and then on the learned potential PET-MAD, 2 runs (176 to 352 atoms): 295 to 714 s each on 16 vCPUs (AMD EPYC, Intel Xeon).", "r²SCAN relaxation and single point of the cleaved cell, in our DFT code, 3 runs (52 to 352 atoms): 135 to 1,253 s each on one H100.", "r²SCAN single point of the bicrystal, on the k-points of its wider cleaved cell, in our DFT code (176 atoms): 64 s on one H100.", "PBEsol relaxation of the bulk, in our DFT code (2 atoms): 14 s on 16 vCPUs (AMD EPYC).", "PBEsol single points of the bicrystal and the perfect crystal, in our DFT code (176 atoms): 52 s on one H100.", "PBEsol single point of the cleaved cell, in our DFT code (176 atoms): 67 s on one H100.", "RPBE relaxation of the bulk, in our DFT code (2 atoms): 17 s on 16 vCPUs (AMD EPYC).", "RPBE single points of the bicrystal and the perfect crystal, in our DFT code (176 atoms): 56 s on one H100.", "RPBE single point of the cleaved cell, in our DFT code (176 atoms): 117 s on one H100.", "r²SCAN single points of the bicrystal and the perfect crystal, in our DFT code, 2 runs (88 to 176 atoms): 52 to 150 s each on one H100.", "search for the perfect crystal's weakest flat cut, on the learned potential PET-MAD (52 atoms): 39 s on 8 vCPUs (Intel Xeon)."]}